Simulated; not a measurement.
{"series": "Wet etching of Sn(OH)₃–OSn(OH)₃ by H₃O⁺ (hydrolysis)", "what_changes": "the number of explicit waters", "about": "These values are gathered from the members' own records, and the series may have further members that aren't given here. A pair of members is compared in the methods that have both. The methods disagree on it if two put it in opposite orders, each by more than any stated margin, and it's otherwise too close to tell if one is within that margin. Signs are counted likewise. A percentage is null where the mean size is within the margin. Agreement between methods doesn't show that they're right.", "quantities": [{"quantity": "the free-energy barrier at 25 °C, in kJ/mol, as the largest rise from the separate reactants, their complex or an intermediate", "methods_and_checks": ["Each cluster is a free molecule, whose name gives the bond that breaks after a dash, or as atoms 1 and 2 of its SMILES, and one step's rate isn't a film's etch rate. The functionals' values are def2-TZVPD single points by PySCF 2.15.1, in SMD water unless another continuum is named, on B3LYP-D4's structures, which a learned potential proposed, and with B3LYP-D4's vibrations. Any CCSD(T) is Psi4 1.11's DLPNO, with MP2's correction to the basis limit and ωB97M-V's solvation. The separate reactants are the cluster alone, and the etchant with its waters, each at 1 mol/L but for water, which is pure. Every method's barrier is along the path whose top is the lowest found by ωB97M-V, though it may start from a minimum beside that path, and every method's highest free energy is on that same path, which needn't be the lowest by the other methods. These calculations missed their check against measurements. ωB97M-V's barriers are 13 kJ/mol (17%) off on average for molecules in water, and order 49 of 53 clearly different pairs rightly, but its differences are about as far off as the measured ones are large. Against films' etch rates it's 27 kJ/mol (30%) off for Si, Ge and their compounds, and 44 (54%) too low for metals' oxides. It orders only 24 of 35 clear pairs of films rightly, and wrongly makes nitride faster than silica in dilute HF, and Ge slower than Si in H₂O₂.", "A metal starts with at most four neighbours here, fewer than it has in many solids, and so may react far more easily than its film. Its levels include its uptake of water, which is taken to be fast, so they aren't like for like with a nonmetal's. It can take up only the case's own few waters, which it shares with any second metal, so it may still have too few.", {"for": ["no further water molecules", "1 further water molecule"], "about": "The continuum alone hydrates a small ion too weakly, so with few waters the separate reactants lie too high, by tens of kJ/mol where there are none, and the levels above them are too low. The barrier can still be much higher, with so little water to carry a proton or hydrate the group that leaves."}, "Water's own path also runs in such a bath, so a barrier above water's doesn't mean that this etchant slows the step."], "members": [{"member": "no further water molecules", "note": "Hydrolysis.", "ωB97M-V": 50.7, "PBE0-D3(BJ)": 44.6, "r²SCAN-D4": 47.7, "LC-ωPBE-D3(BJ)": 50.9, "ωB97M-V in C-PCM": 68.9}, {"member": "1 further water molecule", "note": "Hydrolysis.", "ωB97M-V": 34.7, "PBE0-D3(BJ)": 32.2, "r²SCAN-D4": 39.5, "LC-ωPBE-D3(BJ)": 35.6, "ωB97M-V in C-PCM": 53.8}, {"member": "2 further water molecules", "note": "Hydrolysis. Its record lists a doubt.", "ωB97M-V": 48.8, "PBE0-D3(BJ)": 39.3, "r²SCAN-D4": 45.7, "LC-ωPBE-D3(BJ)": 45.1, "ωB97M-V in C-PCM": 62.5}, {"member": "3 further water molecules", "note": "Hydrolysis.", "ωB97M-V": 48.9, "PBE0-D3(BJ)": 40.8, "r²SCAN-D4": 44.6, "LC-ωPBE-D3(BJ)": 47.4, "ωB97M-V in C-PCM": 54.7}, {"member": "4 further water molecules", "note": "Hydrolysis.", "ωB97M-V": 51.1, "PBE0-D3(BJ)": 42.6, "r²SCAN-D4": 40.4, "LC-ωPBE-D3(BJ)": 47.3, "ωB97M-V in C-PCM": 54.1}, {"member": "6 further water molecules", "note": "Hydrolysis.", "ωB97M-V": 62.2, "PBE0-D3(BJ)": 50.8, "r²SCAN-D4": 50.4, "LC-ωPBE-D3(BJ)": 60.6, "ωB97M-V in C-PCM": 75.5}], "agreement": {"margin": 4.0, "all methods": {"on_each_member's_sign": {"agree": 6, "disagree": 0}, "on_each_pair's_order": {"agree": 6, "disagree": 0, "too_close_to_tell": 9}}, "PBE0-D3(BJ) against ωB97M-V": {"on_each_member's_sign": {"agree": 6, "disagree": 0}, "on_each_pair's_order": {"agree": 9, "disagree": 0, "too_close_to_tell": 6}, "mean_difference": -7.68, "mean_absolute_difference_as_percent_of_the_mean_size": 15.6, "mean_absolute_difference_in_changes_between_members_as_percent_of_their_mean_size": 37.7}, "r²SCAN-D4 against ωB97M-V": {"on_each_member's_sign": {"agree": 6, "disagree": 0}, "on_each_pair's_order": {"agree": 7, "disagree": 0, "too_close_to_tell": 8}, "mean_difference": -4.68, "mean_absolute_difference_as_percent_of_the_mean_size": 12.7, "mean_absolute_difference_in_changes_between_members_as_percent_of_their_mean_size": 73.4}, "LC-ωPBE-D3(BJ) against ωB97M-V": {"on_each_member's_sign": {"agree": 6, "disagree": 0}, "on_each_pair's_order": {"agree": 9, "disagree": 0, "too_close_to_tell": 6}, "mean_difference": -1.58, "mean_absolute_difference_as_percent_of_the_mean_size": 3.9, "mean_absolute_difference_in_changes_between_members_as_percent_of_their_mean_size": 24.1}, "ωB97M-V in C-PCM against ωB97M-V": {"on_each_member's_sign": {"agree": 6, "disagree": 0}, "on_each_pair's_order": {"agree": 7, "disagree": 0, "too_close_to_tell": 8}, "mean_difference": 12.2, "mean_absolute_difference_as_percent_of_the_mean_size": 24.7, "mean_absolute_difference_in_changes_between_members_as_percent_of_their_mean_size": 80.8}}}, {"quantity": "the path's highest free energy above the separate reactants at 25 °C, in kJ/mol", "methods_and_checks": ["Each cluster is a free molecule, whose name gives the bond that breaks after a dash, or as atoms 1 and 2 of its SMILES, and one step's rate isn't a film's etch rate. The functionals' values are def2-TZVPD single points by PySCF 2.15.1, in SMD water unless another continuum is named, on B3LYP-D4's structures, which a learned potential proposed, and with B3LYP-D4's vibrations. Any CCSD(T) is Psi4 1.11's DLPNO, with MP2's correction to the basis limit and ωB97M-V's solvation. The separate reactants are the cluster alone, and the etchant with its waters, each at 1 mol/L but for water, which is pure. Every method's barrier is along the path whose top is the lowest found by ωB97M-V, though it may start from a minimum beside that path, and every method's highest free energy is on that same path, which needn't be the lowest by the other methods. These calculations missed their check against measurements. ωB97M-V's barriers are 13 kJ/mol (17%) off on average for molecules in water, and order 49 of 53 clearly different pairs rightly, but its differences are about as far off as the measured ones are large. Against films' etch rates it's 27 kJ/mol (30%) off for Si, Ge and their compounds, and 44 (54%) too low for metals' oxides. It orders only 24 of 35 clear pairs of films rightly, and wrongly makes nitride faster than silica in dilute HF, and Ge slower than Si in H₂O₂.", "A metal starts with at most four neighbours here, fewer than it has in many solids, and so may react far more easily than its film. Its levels include its uptake of water, which is taken to be fast, so they aren't like for like with a nonmetal's. It can take up only the case's own few waters, which it shares with any second metal, so it may still have too few.", {"for": ["no further water molecules", "1 further water molecule"], "about": "The continuum alone hydrates a small ion too weakly, so with few waters the separate reactants lie too high, by tens of kJ/mol where there are none, and the levels above them are too low. The barrier can still be much higher, with so little water to carry a proton or hydrate the group that leaves."}, "Water's own path also runs in such a bath, so a barrier above water's doesn't mean that this etchant slows the step."], "members": [{"member": "no further water molecules", "ωB97M-V": -9.8, "PBE0-D3(BJ)": -16.1, "r²SCAN-D4": -15.3, "LC-ωPBE-D3(BJ)": -10.4, "ωB97M-V in C-PCM": -4.4}, {"member": "1 further water molecule", "ωB97M-V": -14.0, "PBE0-D3(BJ)": -8.1, "r²SCAN-D4": -12.8, "LC-ωPBE-D3(BJ)": -10.0, "ωB97M-V in C-PCM": -4.3}, {"member": "2 further water molecules", "ωB97M-V": -34.9, "PBE0-D3(BJ)": -28.2, "r²SCAN-D4": -41.7, "LC-ωPBE-D3(BJ)": -33.7, "ωB97M-V in C-PCM": -28.9}, {"member": "3 further water molecules", "ωB97M-V": -43.6, "PBE0-D3(BJ)": -29.8, "r²SCAN-D4": -54.4, "LC-ωPBE-D3(BJ)": -38.7, "ωB97M-V in C-PCM": -44.7}, {"member": "4 further water molecules", "ωB97M-V": -57.8, "PBE0-D3(BJ)": -43.4, "r²SCAN-D4": -75.5, "LC-ωPBE-D3(BJ)": -54.5, "ωB97M-V in C-PCM": -57.8}, {"member": "6 further water molecules", "ωB97M-V": -64.5, "PBE0-D3(BJ)": -52.2, "r²SCAN-D4": -87.9, "LC-ωPBE-D3(BJ)": -59.2, "ωB97M-V in C-PCM": -62.5}], "agreement": {"margin": 4.0, "all methods": {"on_each_member's_sign": {"agree": 6, "disagree": 0}, "on_each_pair's_order": {"agree": 13, "disagree": 1, "too_close_to_tell": 1}}, "PBE0-D3(BJ) against ωB97M-V": {"on_each_member's_sign": {"agree": 6, "disagree": 0}, "on_each_pair's_order": {"agree": 13, "disagree": 1, "too_close_to_tell": 1}, "mean_difference": 7.8, "mean_absolute_difference_as_percent_of_the_mean_size": 26.4, "mean_absolute_difference_in_changes_between_members_as_percent_of_their_mean_size": 32.1}, "r²SCAN-D4 against ωB97M-V": {"on_each_member's_sign": {"agree": 6, "disagree": 0}, "on_each_pair's_order": {"agree": 14, "disagree": 0, "too_close_to_tell": 1}, "mean_difference": -10.5, "mean_absolute_difference_as_percent_of_the_mean_size": 29.1, "mean_absolute_difference_in_changes_between_members_as_percent_of_their_mean_size": 39.6}, "LC-ωPBE-D3(BJ) against ωB97M-V": {"on_each_member's_sign": {"agree": 6, "disagree": 0}, "on_each_pair's_order": {"agree": 14, "disagree": 0, "too_close_to_tell": 1}, "mean_difference": 3.02, "mean_absolute_difference_as_percent_of_the_mean_size": 8.6, "mean_absolute_difference_in_changes_between_members_as_percent_of_their_mean_size": 10.0}, "ωB97M-V in C-PCM against ωB97M-V": {"on_each_member's_sign": {"agree": 6, "disagree": 0}, "on_each_pair's_order": {"agree": 14, "disagree": 0, "too_close_to_tell": 1}, "mean_difference": 3.67, "mean_absolute_difference_as_percent_of_the_mean_size": 10.8, "mean_absolute_difference_in_changes_between_members_as_percent_of_their_mean_size": 18.2}}}]}